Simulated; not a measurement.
{"formula": "CuPt2F12", "space_group": "P-1", "property": "band gap", "method": {"name": "HSE06, without phonons or spin–orbit coupling", "program": "dft", "known_error": "In our tests on 44 magnetic insulators of 3d metals, HSE06 missed the measured gap, mostly an edge of absorption, by 0.7 eV on average, and was usually too wide."}, "notes": ["The least direct gap is taken within one spin.", "HSE06's band edges were sought on its k-mesh, at points where the ground state's bands lie at or near their edges, and where its own levels pointed to a narrower gap. So a place that symmetry doesn't fix is usually taken from those bands, and is only rough.", "HSE06 with spin–orbit coupling isn't set up here for magnets.", "Spin–orbit coupling, which is left out, may change this gap.", "Coordinates of k are in the reciprocal axes of the conventional cell.", "The remaining notes are on the crystal's structure and ground state.", "Without a U, r²SCAN+rVV10 can turn an insulating oxide or halide with moments into a metal.", "r²SCAN+rVV10 can give a metal moments that are too large, or that the real one lacks, and can choose the wrong order."], "values": {"band_gap_eV": 0.67, "gap_type": "indirect", "valence_top_at": "zone-boundary point k = (0, 0.5, 0.5)", "conduction_bottom_at": "Γ", "least_direct_gap_eV": 0.95, "least_direct_gap_at": "near k = (0.13, 0.39, 0.29)", "band_gap_with_spin_orbit_eV": null}, "structure": {"cell": {"a": 4.842, "b": 5.283, "c": 8.258, "alpha": 73.67, "beta": 89.55, "gamma": 63.22}, "sites": [["Cu", "1a", 0, 0, 0], ["Pt", "2i", 0.2518, 0.5052, 0.7479], ["F", "2i", 0.0394, 0.2511, 0.4465], ["F", "2i", 0.0355, 0.2492, 0.1231], ["F", "2i", 0.0439, 0.2502, 0.794], ["F", "2i", 0.4468, 0.7469, 0.7033], ["F", "2i", 0.4561, 0.7505, 0.0418], ["F", "2i", 0.4812, 0.7404, 0.3693]], "relaxed_in": "r²SCAN+rVV10", "starting_structure": "a guess, made by putting other elements into another crystal's structure, and relaxing or resizing it with learned potentials"}, "ground_state": {"method": "r²SCAN+rVV10", "program": "dft", "energy_above_hull_meV_per_atom": 0, "band_gap_eV": 0.0, "band_gap_with_spin_orbit_eV": 0.0, "magnetic_order": "ferromagnetic"}, "notes_on_the_results": {"notes": ["Both edges belong to the minority spin.", "The structure was relaxed as a metal's, since r²SCAN+rVV10 leaves it no gap."]}, "run_times": {"this_property": ["HSE06 single point with band energies, 3 runs (15 atoms, 90 k-points, spin-polarised): from 2.8 min (bands at 15 k-points) to 3.8 min (bands at 16 k-points) on 16 vCPUs (AMD EPYC), summing to 10 min.", "PBEsol+U single point, 6 runs (15 atoms, 18 k-points, spin-polarised): 7 to 19 s each on 4 vCPUs (AMD EPYC), summing to 90 s.", "PBEsol+U search for the lowest filling of the orbitals (15 atoms, 18 k-points, spin-polarised, light settings): 56 s on 4 vCPUs (AMD EPYC).", "HSE06 single point with band energies (15 atoms, 90 k-points, bands at 16 k-points, spin-polarised): 30 min on 16 vCPUs (AMD EPYC).", "Together these used 11 vCPU-hours."]}}